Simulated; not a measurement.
{"material": "amorphous Si₅₈Y₃₀Sc₁₂ oxynitride with 5% N", "family": "silicate, aluminate and oxynitride glasses", "design": {"Al": 0, "Mg": 0, "Sr": 0, "La": 0, "Y": 30, "Sc": 12, "Ta": 0, "Ti": 0, "nitrogen": 5}, "nominal_atomic_percent": {"Si": 21.12, "Y": 10.92, "Sc": 4.37, "O": 60.41, "N": 3.18}, "method": "One small cell of this glass, which a learned potential quenched from the melt. r²SCAN in the DFT code relaxed the atoms without spin, in a cell whose volume the potential had set, and HSE06 was run on the result. A gap lies between a cell's highest filled and lowest empty levels at Γ, so tail and defect states count. The formation energy is from the elements' crystals and O₂ and N₂ molecules, with no correction. The quench is many orders of magnitude faster than any real melt's, and the glass has no hydrogen or pores, so a deposited film may be denser or lighter. This composition may crystallise, unmix or lose nitrogen when it is really melted.", "check_against_measurements": "None of these values has been checked against measurements.", "atoms_in_the_cell": {"N": 2, "O": 49, "Sc": 3, "Si": 17, "Y": 9}, "shows_crystalline_order": false, "formation_energy_ev_per_atom": -3.159, "r2scan_gap_ev": 4.248, "hse06_gap_ev": 5.313, "relaxation": {"converged": true, "steps": 10, "energy_change_ev": -0.145, "largest_force_left_ev_per_angstrom": 0.059}, "structure_from_the_learned_potential": {"cubic_cell_side_angstrom": 10.254, "positions_angstrom": {"N": [[1.042, 2.465, 4.392], [0.571, 4.049, 2.52]], "O": [[9.156, 8.723, 7.026], [0.793, 7.072, 1.689], [3.187, 3.676, 2.885], [3.81, 9.147, 9.513], [5.841, 5.302, 6.171], [6.171, 3.288, 3.383], [8.676, 2.577, 3.577], [9.588, 4.646, 4.969], [9.847, 0.684, 8.16], [3.577, 6.637, 9.2], [3.908, 3.934, 10.168], [1.908, 5.15, 5.488], [1.944, 0.8, 9.416], [3.893, 8.095, 6.67], [1.773, 1.468, 1.974], [3.573, 4.464, 7.407], [6.056, 5.429, 0.3], [2.377, 1.457, 6.68], [8.55, 4.705, 9.597], [6.265, 7.533, 2.028], [8.338, 1.366, 10.247], [6.192, 7.811, 5.455], [7.245, 6.109, 4.037], [7.205, 1.388, 7.532], [10.064, 9.232, 10.205], [5.236, 2.683, 6.153], [3.366, 5.96, 1.414], [6.446, 9.925, 0.13], [8.311, 5.801, 1.607], [8.766, 7.937, 3.106], [0.143, 6.201, 6.914], [1.491, 8.862, 7.757], [5.936, 2.382, 0.417], [2.864, 9.2, 1.863], [2.566, 0.34, 4.216], [0.238, 2.908, 9.912], [5.178, 0.01, 6.484], [0.435, 0.076, 5.717], [5.951, 3.817, 8.357], [6.904, 1.161, 4.893], [0.282, 3.544, 7.197], [7.699, 7.294, 9.749], [1.625, 5.127, 9.684], [4.205, 1.865, 8.664], [4.531, 6.015, 3.962], [0.681, 7.394, 4.244], [0.492, 9.624, 2.749], [6.225, 8.447, 8.029], [7.042, 1.007, 2.333]], "Sc": [[3.331, 0.038, 8.051], [10.248, 4.685, 0.579], [0.254, 0.922, 0.146]], "Si": [[7.597, 5.805, 0.056], [7.582, 6.906, 2.605], [5.073, 4.086, 6.957], [6.16, 1.341, 6.316], [7.143, 2.051, 3.565], [0.193, 9.733, 7.219], [0.475, 4.782, 6.177], [9.962, 3.442, 3.887], [3.15, 5.424, 10.165], [5.057, 2.961, 9.44], [1.813, 2.872, 2.875], [0.148, 8.027, 2.827], [1.604, 1.138, 5.307], [6.914, 1.067, 0.744], [2.04, 10.231, 2.727], [5.404, 8.615, 6.677], [5.811, 6.298, 4.879]], "Y": [[2.257, 5.882, 3.365], [1.878, 8.489, 0.008], [9.046, 7.208, 5.494], [8.127, 9.361, 8.97], [5.424, 7.904, 10.195], [8.724, 2.732, 8.43], [2.066, 2.876, 8.472], [2.48, 6.62, 7.222], [5.099, 4.566, 2.153]]}}, "structure_relaxed_by_dft": {"cubic_cell_side_angstrom": 10.254, "positions_angstrom": {"N": [[1.074, 2.485, 4.403], [0.604, 4.066, 2.517]], "O": [[9.144, 8.76, 7.019], [0.817, 7.106, 1.781], [3.208, 3.696, 2.894], [3.765, 9.073, 9.482], [5.813, 5.297, 6.171], [6.253, 3.315, 3.349], [8.726, 2.518, 3.468], [9.556, 4.586, 4.957], [9.861, 0.684, 8.191], [3.671, 6.561, 9.126], [3.863, 3.908, 10.153], [1.858, 5.204, 5.485], [1.944, 0.782, 9.453], [3.907, 8.067, 6.605], [1.788, 1.483, 1.985], [3.542, 4.426, 7.37], [6.058, 5.423, 0.303], [2.378, 1.439, 6.697], [8.553, 4.687, 9.614], [6.26, 7.492, 2.027], [8.332, 1.354, 0.001], [6.227, 7.805, 5.472], [7.239, 6.1, 4.044], [7.214, 1.379, 7.529], [10.07, 9.249, 0.011], [5.259, 2.676, 6.137], [3.369, 6.005, 1.373], [6.427, 9.919, 0.117], [8.325, 5.804, 1.614], [8.755, 7.942, 3.126], [0.028, 6.176, 6.903], [1.472, 8.883, 7.758], [5.942, 2.392, 0.407], [2.853, 9.237, 1.852], [2.568, 0.336, 4.23], [0.263, 2.925, 9.897], [5.203, 10.254, 6.451], [0.411, 0.115, 5.713], [5.922, 3.815, 8.356], [6.968, 1.189, 4.898], [0.296, 3.548, 7.182], [7.721, 7.284, 9.76], [1.619, 5.204, 9.685], [4.209, 1.846, 8.664], [4.526, 6.044, 3.966], [0.647, 7.431, 4.319], [0.489, 9.651, 2.789], [6.22, 8.428, 8.027], [7.003, 0.975, 2.326]], "Sc": [[3.307, 0.037, 8.104], [0.009, 4.656, 0.56], [0.256, 0.919, 0.149]], "Si": [[7.6, 5.795, 0.067], [7.585, 6.907, 2.612], [5.054, 4.064, 6.949], [6.176, 1.334, 6.305], [7.169, 2.038, 3.537], [0.185, 9.758, 7.205], [0.434, 4.786, 6.158], [9.971, 3.416, 3.86], [3.17, 5.425, 10.138], [5.042, 2.95, 9.438], [1.839, 2.884, 2.885], [0.14, 8.063, 2.896], [1.615, 1.143, 5.316], [6.896, 1.062, 0.731], [2.038, 10.249, 2.737], [5.412, 8.621, 6.671], [5.806, 6.306, 4.891]], "Y": [[2.238, 5.901, 3.357], [1.856, 8.464, 0.052], [8.994, 7.244, 5.524], [8.144, 9.365, 9.002], [5.428, 7.886, 10.177], [8.722, 2.713, 8.429], [2.072, 2.85, 8.442], [2.483, 6.651, 7.211], [5.109, 4.591, 2.176]]}}, "run_times": ["a learned potential's quench at 7 K/ps in LAMMPS, 4 melts to a run, 4 runs (398 to 401 atoms): 4,222 to 4,800 s each on 4 vCPUs (AMD EPYC).", "a learned potential's quench of 6 small cells in LAMMPS (82 atoms): 258 s on 4 vCPUs (AMD EPYC).", "r²SCAN relaxation, 6 runs (80 to 82 atoms): 28 to 106 s each on 16 vCPUs (AMD EPYC, Intel Xeon).", "r²SCAN single point, 6 runs (80 to 82 atoms): 6 to 19 s each on 16 vCPUs (AMD EPYC, Intel Xeon).", "HSE06 single point, 6 runs (80 to 82 atoms): 12 to 40 s each on 16 vCPUs (AMD EPYC, Intel Xeon)."]}